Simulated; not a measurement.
{"formula": "V2Ni3Ru3", "space_group": "Pmmm", "property": "magnetocrystalline anisotropy and orbital moments", "method": {"name": "r²SCAN with spin–orbit coupling, in the projected form, by second variation, summed by tetrahedra", "program": "dft", "known_error": "On 20 ferromagnetic metals in our tests, given their measured structures and orders, it had the measured easy direction for 16 and the anisotropy constant within a factor of two for 10, but another order can reverse its sign. r²SCAN has no unique form for spins that can tilt. On 60 random magnets with small cells, in the DFT code but with smearing, older PAW data and coarser k-meshes, the spin–orbit part in its multicollinear form, which we trust less, differed from the projected form's by a median of 21%, and had the other sign for 6. In the projected form, second variation came within 10% of self-consistent runs for 56 of the 58 of those that had both."}, "notes": ["The anisotropy is for 0 K, and includes the dipolar energy. We haven't tested the orbital moments against measurements."], "caution": "Some of these results are doubtful; see the notes after them.", "values": {"anisotropy_constant_MJ_per_m3": 0.012, "anisotropy_energy_meV_per_magnetic_atom": 0.0025, "easy_axis": "b", "hard_axis": "c", "direction_is_clear_of_the_k_point_error": true, "orbital_moments_μB": {"spins along b": {"Ni1": 0.021, "Ni2": 0.009, "Ru1": 0.005}, "spins along a": {"Ni1": 0.013, "Ni2": 0.006, "Ru1": 0.007}}}, "structure": {"cell": {"a": 3.672, "b": 3.768, "c": 7.037}, "sites": [["V", "2q", 0, 0, 0.2472], ["Ni", "1e", 0, 0.5, 0], ["Ni", "2t", 0.5, 0.5, 0.2442], ["Ru", "1b", 0.5, 0, 0], ["Ru", "1d", 0.5, 0, 0.5], ["Ru", "1g", 0, 0.5, 0.5]], "relaxed_in": "r²SCAN", "starting_structure": "a guess, made by putting other elements into a known structure and scaling its cell"}, "ground_state": {"method": "r²SCAN", "program": "dft", "energy_above_hull_meV_per_atom": 23, "magnetic_order": "antiferromagnetic", "kind_of_order_is_decided_in_this_method": false}, "notes_on_the_results": {"notes": ["In the calculated order, spins are parallel out to 3.44 Å, and opposed in all of the Ni2–Ni2 pairs at 3.60 Å and in none of the Ni1–Ni1 pairs at 3.67 Å. An element's sites are numbered as they come in the structure. The real crystal's pattern can be another.", "Spin–orbit coupling is added to the collinear state by second variation. In r²SCAN the spin moments within atomic spheres are Ni1 ±0.26, Ni2 ±0.16, Ru1 ±0.09 μB.", "The easiest direction is b. Spins along a cost 0.0025 meV per magnetic atom more, and along c, the hardest, 0.0112. The barrier between the first two is K = 0.0124 MJ/m³, to within about 0.0055 from the k-points and how they are summed.", "In meV per magnetic atom, the energy along a less that along b is made of +0.0033 from spin–orbit coupling in second variation with smearing, −0.0006 from removing the smearing and −0.0001 from the dipolar fields between the atoms (without a sample's shape). Half the change in each element's spin–orbit energy is V +0.0005, Ni +0.0094, Ru −0.0062. That splits what two elements cause together equally between them, and would add up to the first part if second order were exact.", "Orbital moments are means over a site's atoms, projected on orthogonalised (Löwdin) atomic orbitals, in second variation, and positive where parallel to the atom's spin.", "The elements' parts nearly cancel, so second variation may be far off a self-consistent result.", "The dipolar part is summed over the spin density of the run without spin–orbit coupling. It leaves out each atom's field on itself, taking an atom to be all the points that lie nearest to it.", "In its projected form, r²SCAN sees the spin density only along the direction that is being tested, so a tilt of the spins away from that direction has no exchange field.", "The finest k-mesh has 1,600 points. The directions' energies are summed on it by tetrahedra, which have no smearing but converge more slowly with the k-mesh. The density, the spin and orbital moments and the elements' shares have a Gaussian smearing of 0.1 eV. The PAW data and the cutoff, of 528 eV, are the defaults of the DFT code.", "The remaining notes are on the crystal's structure and ground state.", "The magnetic order is undecided, since the lowest states are too close to rank with confidence. DFT often gives a metal weak moments that the real one lacks, so this one's may not be real."]}, "run_times": {"this_property": ["r²SCAN single point (16 atoms, 200 k-points, spin-polarised): 44 s on 8 vCPUs (Intel Xeon).", "NumPy and SciPy, dipolar sum over the spin density: 7 s on 8 vCPUs (Intel Xeon).", "r²SCAN single point with force-theorem magnetic anisotropy, continued from the converged state (16 atoms, 200 k-points, 1,600-point k-mesh for the non-self-consistent bands, spin-polarised): 6.6 min on 8 vCPUs (Intel Xeon).", "Together these used 60 vCPU-minutes."]}}